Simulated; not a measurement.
{"material": "I4₁/amd HfSiO₄(100) on Fm-3m K₂PdCl₆(111)", "family": "junctions of semiconductors and insulators", "design": {"substrate": "K2PdCl6", "film": "HfSiO4", "fit": 1}, "method": "One abrupt interface between two stoichiometric slabs in vacuum, at 0 K, with the film strained to the substrate. Indices are on the axes of each space group's standard setting. Each crystal was relaxed beforehand in r²SCAN+rVV10 in VASP. The learned potential PET-MAD ranked its faces and endings, and with D3 chose the arrangement, and but for magnetic metals and some other magnets set the film's thinning and inner displacements and each slab's far face, which DFT holds as they are. r²SCAN+rVV10 in our DFT code (PAW, 480 eV, dipole correction) relaxed up to 6 Å on each side of the interface, and the same atoms of each slab alone, for up to three pairs of endings. The values are those of the pair with the highest work of separation less the cost of its two cuts, which is the potential's less what the bare slabs gain in DFT. Band edges are those of the unstrained bulk crystals in HSE06, plus any spin–orbit shift from r²SCAN in VASP, lined up by the atoms' potentials in each slab's middle, and followed to the interface along any field there.", "check_against_measurements": {"summary": "The valence offsets were compared with published measurements on 103 pairs, whatever face was measured, and the conduction offsets on 40, many of them derived from measured gaps. They were 0.91 and 0.93 eV off (root mean square). Half of the valence offsets were within 0.38 eV, but 19 missed by over 1 eV, and the worst by 3.9 eV. Sorted afterwards, those with a face that is said to be made neutral by a partly filled plane, or with a warning of a field, did no better than predicting no change, and those with a gap of over 6 eV were about 1.2 eV off. The work and the dipole are unchecked. About a fifth of the library was added after this comparison: most of its magnets, ordered alloys and semimetals, every crystal of over 24 atoms, and those with Pr, Nd or a noble gas.", "properties": {"valence offset": {"bar": "missed, with a mean error in a change of 0.92 eV, against a bar of 0.35 and 1.76 for predicting no change", "least_change_taken_as_resolved": "0.95 eV"}, "conduction offset": {"bar": "missed, with a mean error in a change of 0.70 eV, against a bar of 0.35 and 1.42 for predicting no change", "least_change_taken_as_resolved": "0.95 eV"}}}, "known_limit": "Our DFT code often warns that a k-mesh, which is shifted off Γ, lacks the crystal's symmetry. For 107 bulk crystals with that warning, the HSE06 gaps were within 0.1 eV of VASP's. Its effect on the slabs is untested.", "warnings": ["Nothing tests how far the two crystals would react in time, or whether this interface could be grown. Other faces, endings or oxygen contents can give very different values."], "substrate": {"formula": "K2PdCl6", "space_group": "Fm-3m", "lattice_lengths_A": [9.62, 9.62, 9.62], "face": "(111)", "cells_in_the_ending": 1, "outer_planes_before_relaxing": "KCl₃, Pd at 1.4 Å, KCl₃ at 2.7 Å", "on_the_relaxed_bare_face": "each element's outermost atom lies at a depth of 0.0 Å for Cl, 0.2 Å for K and 1.3 Å for Pd", "hse06_gap_eV": 2.14, "r2scan_rvv10_gap_without_spin_orbit_coupling_eV": 1.23, "spin_orbit_coupling_included": true, "bare_ionisation_energy_eV": 7.7, "bare_electron_affinity_eV": 5.57}, "film": {"formula": "HfSiO4", "space_group": "I4_1/amd", "lattice_lengths_A": [6.557, 6.557, 5.963], "face": "(100)", "cells_in_the_ending": 1, "outer_planes_before_relaxing": "O₂, Hf₂Si₂O₄ at 1.2 Å, O₂ at 2.4 Å", "on_the_relaxed_bare_face": "each element's outermost atom lies at a depth of 0.0 Å for O, 1.1 Å for Si and 1.2 Å for Hf", "note": "The lattice lengths are the unstrained crystal's, and the bare levels the strained film's.", "hse06_gap_eV": 7.29, "r2scan_rvv10_gap_without_spin_orbit_coupling_eV": 6.06, "spin_orbit_coupling_included": true, "bare_ionisation_energy_eV": 9.14, "bare_electron_affinity_eV": 1.85}, "fit": "2 cells of HfSiO₄(100) on 2 of K₂PdCl₆(111), with [010] along [10-1], in 80.1 Å² and 216 atoms; the film is strained by +3.7% and −1.2% in the plane and +0.0% along its normal", "values": {"valence_offset_eV": -0.24, "conduction_offset_eV": 4.92, "work_of_separation_J_per_m2": 0.58, "shortest_distance_across_A": 2.63, "interface_dipole_eV": 1.2, "alignment": "straddling (type I), with the lower conduction edge in K₂PdCl₆ and the higher valence edge in K₂PdCl₆"}, "standard_errors": {}, "definitions": {"valence_offset_eV": "The film's valence edge less the substrate's.", "conduction_offset_eV": "The film's conduction edge less the substrate's.", "work_of_separation_J_per_m2": "The energy to part the interface into two relaxed slabs, with the film still strained.", "shortest_distance_across_A": "The shortest distance between an atom of the substrate and one of the film.", "interface_dipole_eV": "How far joining raises the film's levels against the substrate's, from where a common vacuum level puts them."}, "search": ["the learned potential PET-MAD, with D3's dispersion, relaxed 32 placings, and has a work of separation of 0.58 J/m² for this one", "K₂PdCl₆ ends, before relaxing and in one cell of its face, in KCl₃, Pd at 1.4 Å, KCl₃ at 2.7 Å", "HfSiO₄ ends, before relaxing and in one cell of its face, in O₂, Hf₂Si₂O₄ at 1.2 Å, O₂ at 2.4 Å"], "other_endings": [], "bonding": "shortest distance across 2.63 Å (O–K, the film's atom first); contacts within 1.17 times their covalent radii and 0.7 Å of both atoms' shortest: O–K 5.0 per nm² at 2.63–2.70 Å, Hf–Cl 5.0 per nm² at 3.03–3.13 Å", "structure": {"cell_A": [[6.802, 0.0, 0.0], [0.0, 11.782, 0.0], [0.0, 0.0, 53.76]], "symbols": "K Cl Cl Cl Pd Cl Cl Cl K K Cl Cl Cl Pd Cl Cl Cl K K Cl Cl Cl Pd Cl Cl Cl K K Cl Cl Cl Pd Cl Cl Cl K K Cl Cl Cl Pd Cl Cl Cl K K Cl Cl Cl Pd Cl Cl Cl K K Cl Cl Cl Pd Cl Cl Cl K K Cl Cl Cl Pd Cl Cl Cl K O O Hf Hf Si Si O O O O O O O O Hf Hf Si Si O O O O O O O O Hf Hf Si Si O O O O O O O O Hf Hf Si Si O O O O O O O O Hf Hf Si Si O O O O O O O O Hf Hf Si Si O O O O O O O O Hf Hf Si Si O O O O O O O O Hf Hf Si Si O O O O O O O O Hf Hf Si Si O O O O O O O O Hf Hf Si Si O O O O O O O O Hf Hf Si Si O O O O O O O O Hf Hf Si Si O O O O O O", "substrate_atoms": 72, "positions_from_the_learned_potential_A": [[0.01, 3.92, 7.01], [5.16, 0.95, 6.8], [3.4, 3.99, 6.8], [1.65, 0.95, 6.8], [3.41, 5.89, 8.13], [5.04, 4.95, 9.5], [0.0, 1.88, 9.5], [1.78, 4.95, 9.49], [3.41, 1.96, 9.58], [3.4, 5.89, 12.36], [1.76, 2.91, 12.41], [3.4, 0.07, 12.41], [5.04, 2.91, 12.41], [3.4, 1.96, 13.75], [5.04, 1.02, 15.09], [3.4, 3.86, 15.09], [1.76, 1.02, 15.09], [6.8, 3.93, 15.14], [3.4, 1.96, 17.92], [5.16, 4.88, 17.96], [0.0, 2.03, 17.96], [1.64, 4.88, 17.96], [0.0, 3.93, 19.3], [1.64, 2.98, 20.65], [0.0, 5.82, 20.65], [5.16, 2.98, 20.65], [3.4, 5.89, 20.69], [6.79, 3.91, 23.3], [5.19, 0.79, 23.49], [3.33, 3.95, 23.85], [1.66, 0.83, 23.57], [6.8, 0.11, 25.01], [5.08, 5.25, 26.49], [6.72, 2.22, 25.88], [1.75, 5.25, 26.58], [3.41, 2.08, 26.19], [3.41, 9.81, 7.01], [1.75, 6.84, 6.8], [0.0, 9.88, 6.8], [5.06, 6.84, 6.8], [0.01, 11.78, 8.13], [1.64, 10.84, 9.5], [3.4, 7.77, 9.5], [5.18, 10.84, 9.49], [0.01, 7.85, 9.58], [0.0, 11.78, 12.36], [5.16, 8.8, 12.41], [0.0, 5.96, 12.41], [1.64, 8.8, 12.41], [6.8, 7.85, 13.75], [1.64, 6.91, 15.09], [0.0, 9.75, 15.09], [5.16, 6.91, 15.09], [3.4, 9.82, 15.14], [6.8, 7.85, 17.92], [1.76, 10.77, 17.96], [3.4, 7.92, 17.96], [5.04, 10.77, 17.96], [3.4, 9.82, 19.3], [5.04, 8.87, 20.65], [3.4, 11.71, 20.65], [1.76, 8.87, 20.65], [0.0, 11.78, 20.69], [3.41, 9.81, 23.3], [1.72, 6.71, 23.56], [0.04, 9.84, 23.84], [4.99, 6.69, 23.5], [3.38, 6.0, 25.01], [1.61, 11.14, 26.59], [3.43, 8.11, 25.88], [5.09, 11.14, 26.47], [6.75, 7.98, 26.19], [5.08, 4.83, 46.96], [1.67, 5.83, 46.96], [1.67, 1.59, 45.73], [5.08, 3.18, 45.73], [5.08, 0.16, 45.9], [1.68, 4.62, 45.9], [3.87, 1.28, 45.91], [2.89, 3.5, 45.91], [6.29, 1.28, 45.91], [0.46, 3.5, 45.91], [1.67, 5.61, 44.56], [5.07, 5.06, 44.56], [1.67, 2.04, 43.71], [5.08, 2.74, 43.7], [5.08, 4.61, 42.51], [1.67, 0.16, 42.51], [1.67, 3.14, 42.5], [5.08, 1.64, 42.5], [0.43, 4.19, 42.5], [6.32, 0.59, 42.5], [2.92, 4.18, 42.5], [3.83, 0.6, 42.5], [5.1, 2.71, 41.29], [1.65, 2.06, 41.29], [5.05, 5.01, 40.43], [1.7, 5.66, 40.43], [1.68, 1.64, 39.22], [5.07, 3.13, 39.22], [5.08, 0.2, 39.22], [1.67, 4.58, 39.22], [3.85, 1.25, 39.22], [2.9, 3.52, 39.22], [6.33, 1.24, 39.22], [0.42, 3.54, 39.22], [1.69, 5.66, 38.01], [5.05, 5.01, 38.01], [1.65, 2.06, 37.16], [5.1, 2.71, 37.16], [5.08, 4.59, 35.94], [1.67, 0.18, 35.94], [1.68, 3.14, 35.94], [5.07, 1.63, 35.94], [0.45, 4.2, 35.94], [6.3, 0.58, 35.94], [2.93, 4.18, 35.94], [3.82, 0.59, 35.94], [5.1, 2.71, 34.73], [1.65, 2.06, 34.73], [5.05, 5.01, 33.88], [1.7, 5.66, 33.88], [1.67, 1.65, 32.65], [5.08, 3.12, 32.65], [5.08, 0.19, 32.66], [1.68, 4.58, 32.66], [3.84, 1.25, 32.66], [2.91, 3.53, 32.66], [6.32, 1.23, 32.68], [0.43, 3.54, 32.68], [1.65, 5.68, 31.45], [5.07, 4.99, 31.45], [1.64, 2.09, 30.63], [5.1, 2.68, 30.63], [5.05, 4.56, 29.39], [1.68, 0.22, 29.39], [1.68, 3.12, 29.33], [5.08, 1.66, 29.33], [0.45, 4.21, 29.28], [6.32, 0.58, 29.31], [2.9, 4.22, 29.38], [3.87, 0.54, 29.32], [4.99, 2.83, 28.24], [1.78, 1.95, 28.24], [5.08, 10.72, 46.96], [1.67, 11.72, 46.96], [1.67, 7.48, 45.73], [5.08, 9.07, 45.73], [5.08, 6.05, 45.9], [1.68, 10.51, 45.9], [3.87, 7.17, 45.91], [2.89, 9.39, 45.91], [6.29, 7.17, 45.91], [0.46, 9.39, 45.91], [1.67, 11.5, 44.56], [5.07, 10.95, 44.56], [1.67, 7.93, 43.71], [5.08, 8.63, 43.7], [5.08, 10.5, 42.51], [1.67, 6.06, 42.51], [1.67, 9.03, 42.5], [5.08, 7.53, 42.5], [0.43, 10.08, 42.5], [6.32, 6.48, 42.5], [2.92, 10.07, 42.5], [3.83, 6.49, 42.5], [5.1, 8.6, 41.29], [1.65, 7.95, 41.29], [5.05, 10.9, 40.43], [1.7, 11.55, 40.43], [1.68, 7.54, 39.22], [5.07, 9.02, 39.22], [5.08, 6.09, 39.22], [1.67, 10.47, 39.22], [3.85, 7.14, 39.22], [2.9, 9.42, 39.22], [6.33, 7.13, 39.22], [0.42, 9.43, 39.22], [1.69, 11.55, 38.01], [5.05, 10.9, 38.01], [1.65, 7.95, 37.16], [5.1, 8.6, 37.16], [5.08, 10.48, 35.94], [1.67, 6.07, 35.94], [1.68, 9.04, 35.94], [5.07, 7.52, 35.94], [0.45, 10.09, 35.94], [6.3, 6.47, 35.94], [2.93, 10.07, 35.94], [3.82, 6.48, 35.94], [5.1, 8.6, 34.73], [1.65, 7.95, 34.73], [5.05, 10.9, 33.88], [1.7, 11.55, 33.88], [1.67, 7.55, 32.65], [5.07, 9.01, 32.65], [5.07, 6.08, 32.66], [1.68, 10.47, 32.66], [3.83, 7.13, 32.67], [2.92, 9.42, 32.67], [6.32, 7.13, 32.67], [0.43, 9.43, 32.67], [1.69, 11.57, 31.45], [5.08, 10.88, 31.45], [1.7, 7.98, 30.63], [5.05, 8.57, 30.63], [5.1, 10.45, 29.39], [1.67, 6.11, 29.39], [1.67, 9.01, 29.33], [5.07, 7.55, 29.33], [0.45, 10.11, 29.38], [6.28, 6.44, 29.33], [2.9, 10.09, 29.29], [3.83, 6.47, 29.31], [5.16, 8.72, 28.24], [1.58, 7.84, 28.24]], "relaxed_positions_A": [[0.01, 3.92, 7.01], [5.16, 0.95, 6.8], [3.4, 3.99, 6.8], [1.65, 0.95, 6.8], [3.41, 5.89, 8.13], [5.04, 4.95, 9.5], [0.0, 1.88, 9.5], [1.78, 4.95, 9.49], [3.41, 1.96, 9.58], [3.4, 5.89, 12.36], [1.76, 2.91, 12.41], [3.4, 0.07, 12.41], [5.04, 2.91, 12.41], [3.4, 1.96, 13.75], [5.04, 1.02, 15.09], [3.4, 3.86, 15.09], [1.76, 1.02, 15.09], [6.8, 3.93, 15.14], [3.4, 1.96, 17.92], [5.16, 4.88, 17.96], [0.0, 2.03, 17.96], [1.64, 4.88, 17.96], [0.0, 3.93, 19.3], [1.64, 2.98, 20.65], [0.0, 5.82, 20.65], [5.16, 2.98, 20.65], [3.4, 5.89, 20.69], [6.77, 3.96, 23.39], [5.22, 0.84, 23.42], [3.35, 3.95, 23.76], [1.68, 0.85, 23.54], [6.8, 0.1, 24.94], [5.1, 5.23, 26.36], [6.72, 2.17, 25.9], [1.78, 5.2, 26.49], [3.41, 2.1, 26.17], [3.41, 9.81, 7.01], [1.75, 6.84, 6.8], [0.0, 9.88, 6.8], [5.06, 6.84, 6.8], [0.01, 11.78, 8.13], [1.64, 10.84, 9.5], [3.4, 7.77, 9.5], [5.18, 10.84, 9.49], [0.01, 7.85, 9.58], [0.0, 11.78, 12.36], [5.16, 8.8, 12.41], [0.0, 5.96, 12.41], [1.64, 8.8, 12.41], [6.8, 7.85, 13.75], [1.64, 6.91, 15.09], [0.0, 9.75, 15.09], [5.16, 6.91, 15.09], [3.4, 9.82, 15.14], [6.8, 7.85, 17.92], [1.76, 10.77, 17.96], [3.4, 7.92, 17.96], [5.04, 10.77, 17.96], [3.4, 9.82, 19.3], [5.04, 8.87, 20.65], [3.4, 11.71, 20.65], [1.76, 8.87, 20.65], [0.0, 11.78, 20.69], [3.42, 9.85, 23.39], [1.7, 6.73, 23.53], [0.04, 9.84, 23.76], [4.97, 6.73, 23.43], [3.38, 5.99, 24.94], [1.58, 11.09, 26.5], [3.44, 8.07, 25.9], [5.07, 11.12, 26.35], [6.75, 7.99, 26.17], [5.08, 4.82, 46.95], [1.68, 5.82, 46.96], [1.68, 1.58, 45.73], [5.08, 3.17, 45.73], [5.08, 0.14, 45.9], [1.68, 4.61, 45.9], [3.87, 1.27, 45.9], [2.89, 3.48, 45.9], [6.29, 1.27, 45.9], [0.47, 3.48, 45.9], [1.68, 5.6, 44.55], [5.08, 5.05, 44.56], [1.67, 2.03, 43.7], [5.08, 2.72, 43.7], [5.08, 4.6, 42.5], [1.68, 0.15, 42.5], [1.67, 3.13, 42.49], [5.08, 1.62, 42.49], [0.43, 4.18, 42.49], [6.32, 0.57, 42.49], [2.92, 4.17, 42.49], [3.83, 0.58, 42.49], [5.1, 2.7, 41.28], [1.66, 2.05, 41.28], [5.05, 5.0, 40.43], [1.7, 5.65, 40.43], [1.68, 1.63, 39.22], [5.07, 3.12, 39.22], [5.08, 0.19, 39.22], [1.67, 4.56, 39.22], [3.85, 1.24, 39.22], [2.9, 3.51, 39.22], [6.34, 1.23, 39.22], [0.42, 3.52, 39.22], [1.7, 5.65, 38.0], [5.06, 5.0, 38.0], [1.65, 2.05, 37.15], [5.1, 2.7, 37.15], [5.08, 4.58, 35.94], [1.67, 0.17, 35.94], [1.68, 3.13, 35.94], [5.07, 1.62, 35.94], [0.45, 4.19, 35.94], [6.31, 0.57, 35.94], [2.93, 4.17, 35.94], [3.82, 0.58, 35.94], [5.1, 2.7, 34.73], [1.66, 2.05, 34.73], [5.05, 5.0, 33.87], [1.7, 5.65, 33.87], [1.68, 1.64, 32.66], [5.08, 3.11, 32.66], [5.08, 0.18, 32.66], [1.68, 4.57, 32.66], [3.84, 1.24, 32.66], [2.92, 3.52, 32.65], [6.33, 1.22, 32.67], [0.43, 3.53, 32.67], [1.66, 5.67, 31.45], [5.07, 4.98, 31.45], [1.64, 2.08, 30.62], [5.11, 2.66, 30.62], [5.05, 4.55, 29.41], [1.68, 0.21, 29.4], [1.69, 3.11, 29.32], [5.09, 1.65, 29.32], [0.46, 4.2, 29.26], [6.32, 0.57, 29.28], [2.9, 4.22, 29.37], [3.88, 0.53, 29.3], [4.99, 2.84, 28.23], [1.79, 1.93, 28.23], [5.08, 10.71, 46.95], [1.68, 11.71, 46.96], [1.68, 7.47, 45.73], [5.08, 9.06, 45.73], [5.08, 6.03, 45.9], [1.68, 10.5, 45.9], [3.87, 7.16, 45.9], [2.89, 9.38, 45.9], [6.29, 7.16, 45.9], [0.47, 9.38, 45.9], [1.68, 11.49, 44.55], [5.08, 10.94, 44.56], [1.67, 7.92, 43.7], [5.08, 8.62, 43.7], [5.08, 10.49, 42.5], [1.68, 6.04, 42.5], [1.67, 9.02, 42.49], [5.08, 7.51, 42.49], [0.43, 10.07, 42.49], [6.32, 6.47, 42.49], [2.92, 10.06, 42.49], [3.83, 6.48, 42.49], [5.1, 8.59, 41.28], [1.66, 7.94, 41.28], [5.05, 10.89, 40.43], [1.7, 11.54, 40.43], [1.68, 7.52, 39.22], [5.07, 9.01, 39.22], [5.08, 6.08, 39.22], [1.67, 10.46, 39.22], [3.85, 7.13, 39.22], [2.9, 9.4, 39.22], [6.34, 7.12, 39.22], [0.42, 9.41, 39.22], [1.7, 11.54, 38.0], [5.06, 10.89, 38.0], [1.65, 7.94, 37.15], [5.1, 8.59, 37.15], [5.08, 10.47, 35.94], [1.67, 6.06, 35.94], [1.68, 9.02, 35.94], [5.07, 7.51, 35.94], [0.45, 10.08, 35.94], [6.31, 6.46, 35.94], [2.93, 10.06, 35.94], [3.82, 6.47, 35.94], [5.1, 8.59, 34.73], [1.66, 7.94, 34.73], [5.05, 10.89, 33.87], [1.7, 11.54, 33.87], [1.68, 7.53, 32.66], [5.08, 9.0, 32.66], [5.07, 6.08, 32.66], [1.68, 10.46, 32.66], [3.83, 7.12, 32.66], [2.92, 9.41, 32.67], [6.32, 7.12, 32.66], [0.43, 9.42, 32.66], [1.7, 11.56, 31.45], [5.08, 10.87, 31.45], [1.7, 7.98, 30.62], [5.06, 8.56, 30.62], [5.11, 10.44, 29.41], [1.67, 6.1, 29.4], [1.67, 9.0, 29.32], [5.07, 7.54, 29.32], [0.46, 10.11, 29.37], [6.27, 6.42, 29.3], [2.9, 10.09, 29.26], [3.84, 6.46, 29.28], [5.16, 8.73, 28.23], [1.57, 7.82, 28.23]], "largest_force_eV_per_A": 0.048}, "notes_on_the_results": {"warnings": ["In the slab of HfSiO₄, the elements' potentials have shifted from the bulk's by amounts that differ by 0.30 eV, and their mean places its edges."]}, "run_times": ["structure search with the learned potential PET-MAD and D3 (216 atoms): 589 s on 16 vCPUs (AMD EPYC).", "r²SCAN+rVV10 potentials and edges of a bulk crystal in our DFT code, 2 runs (9 to 12 atoms): 6 to 7 s each on 16 vCPUs (AMD EPYC).", "HSE06 band edges of a bulk crystal in our DFT code, 2 runs (9 to 12 atoms): 10 to 29 s each on 16 vCPUs (AMD EPYC, Intel Xeon).", "r²SCAN+rVV10 relaxation of a slab in our DFT code, 3 runs (72 to 216 atoms): 47 to 2,646 s each on 16 vCPUs (AMD EPYC, Intel Xeon).", "r²SCAN+rVV10 single point of a slab in our DFT code, 3 runs (72 to 216 atoms): 57 to 321 s each on 16 vCPUs (Intel Xeon)."]}